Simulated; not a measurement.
{"series": "The 180° wall on (010), with the tetragonal pattern kept and the polar layers in register, moving so that each oxygen stays within its own tetrahedron of cations, with N in place of O, with a charge of −1, at (0.25, 0.25, 0.25) of the non-polar parent's cell, in a supercell of 216 sites", "what_changes": "the crystal", "about": "These values are gathered from the members' own records, and the series may have further members that aren't given here. A pair of members is compared in the methods that have both. The methods disagree on it if two put it in opposite orders, each by more than any stated margin, and it's otherwise too close to tell if one is within that margin. Signs are counted likewise. A percentage is null where the mean size is within the margin. Agreement between methods doesn't show that they're right.", "quantities": [{"quantity": "the defect's binding energy to the wall, in eV", "methods_and_checks": ["Plane-wave PAW DFT at 0 K in the DFT code. The structures are r²SCAN+rVV10's, and the other methods are single points on those, scaled to their own lattices. No measured binding energy was found. In cells of 1.5 to 2.25 times the area, those of 54 cases in wurtzites changed on average by 7% of their mean size (one more took another form), three in PbTiO₃ by 27% and nine in HfO₂ by 23%."], "members": [{"member": "HfO₂", "r²SCAN+rVV10": 0.005, "r²SCAN": 0.004, "PBEsol": 0.004, "LDA": 0.004, "HSE06": 0.004}, {"member": "Hf₀.₅Zr₀.₅O₂ (ordered, in planes that alternate along c)", "r²SCAN+rVV10": 0.004, "r²SCAN": 0.004, "PBEsol": 0.005, "LDA": 0.006, "HSE06": 0.004}], "agreement": {"margin": 0.02, "all methods": {"on_each_member's_sign": {"agree": 0, "disagree": 0, "too_close_to_tell": 2}, "on_each_pair's_order": {"agree": 0, "disagree": 0, "too_close_to_tell": 1}}, "r²SCAN against r²SCAN+rVV10": {"on_each_member's_sign": {"agree": 0, "disagree": 0, "too_close_to_tell": 2}, "on_each_pair's_order": {"agree": 0, "disagree": 0, "too_close_to_tell": 1}, "mean_difference": -0.0005, "mean_absolute_difference_as_percent_of_the_mean_size": null, "mean_absolute_difference_in_changes_between_members_as_percent_of_their_mean_size": null}, "PBEsol against r²SCAN+rVV10": {"on_each_member's_sign": {"agree": 0, "disagree": 0, "too_close_to_tell": 2}, "on_each_pair's_order": {"agree": 0, "disagree": 0, "too_close_to_tell": 1}, "mean_difference": 0.0, "mean_absolute_difference_as_percent_of_the_mean_size": null, "mean_absolute_difference_in_changes_between_members_as_percent_of_their_mean_size": null}, "LDA against r²SCAN+rVV10": {"on_each_member's_sign": {"agree": 0, "disagree": 0, "too_close_to_tell": 2}, "on_each_pair's_order": {"agree": 0, "disagree": 0, "too_close_to_tell": 1}, "mean_difference": 0.0005, "mean_absolute_difference_as_percent_of_the_mean_size": null, "mean_absolute_difference_in_changes_between_members_as_percent_of_their_mean_size": null}, "HSE06 against r²SCAN+rVV10": {"on_each_member's_sign": {"agree": 0, "disagree": 0, "too_close_to_tell": 2}, "on_each_pair's_order": {"agree": 0, "disagree": 0, "too_close_to_tell": 1}, "mean_difference": -0.0005, "mean_absolute_difference_as_percent_of_the_mean_size": null, "mean_absolute_difference_in_changes_between_members_as_percent_of_their_mean_size": null}}}, {"quantity": "the barrier of the step through the defect, as the mean of its two directions, less the clean wall's, in eV", "methods_and_checks": ["Plane-wave PAW DFT at 0 K in the DFT code. The structures are r²SCAN+rVV10's, and the other methods are single points on those, scaled to their own lattices. These barriers are for a periodic cell, and none has been checked against a measurement. In AlN eight defects' effects on one changed by 100% of their mean size, on average, in a cell of twice the area."], "members": [{"member": "HfO₂", "note": "The LDA's value may leave out a well halfway through the step.", "r²SCAN+rVV10": 0.077, "r²SCAN": 0.059, "PBEsol": 0.083, "LDA": 0.11, "HSE06": 0.064}, {"member": "Hf₀.₅Zr₀.₅O₂ (ordered, in planes that alternate along c)", "note": "The LDA's value may leave out a well halfway through the step.", "r²SCAN+rVV10": 0.082, "r²SCAN": 0.066, "PBEsol": 0.086, "LDA": 0.111, "HSE06": 0.072}], "agreement": {"margin": 0.02, "all methods": {"on_each_member's_sign": {"agree": 2, "disagree": 0}, "on_each_pair's_order": {"agree": 0, "disagree": 0, "too_close_to_tell": 1}}, "r²SCAN against r²SCAN+rVV10": {"on_each_member's_sign": {"agree": 2, "disagree": 0}, "on_each_pair's_order": {"agree": 0, "disagree": 0, "too_close_to_tell": 1}, "mean_difference": -0.017, "mean_absolute_difference_as_percent_of_the_mean_size": 21.4, "mean_absolute_difference_in_changes_between_members_as_percent_of_their_mean_size": null}, "PBEsol against r²SCAN+rVV10": {"on_each_member's_sign": {"agree": 2, "disagree": 0}, "on_each_pair's_order": {"agree": 0, "disagree": 0, "too_close_to_tell": 1}, "mean_difference": 0.005, "mean_absolute_difference_as_percent_of_the_mean_size": 6.3, "mean_absolute_difference_in_changes_between_members_as_percent_of_their_mean_size": null}, "LDA against r²SCAN+rVV10": {"on_each_member's_sign": {"agree": 2, "disagree": 0}, "on_each_pair's_order": {"agree": 0, "disagree": 0, "too_close_to_tell": 1}, "mean_difference": 0.031, "mean_absolute_difference_as_percent_of_the_mean_size": 39.0, "mean_absolute_difference_in_changes_between_members_as_percent_of_their_mean_size": null}, "HSE06 against r²SCAN+rVV10": {"on_each_member's_sign": {"agree": 2, "disagree": 0}, "on_each_pair's_order": {"agree": 0, "disagree": 0, "too_close_to_tell": 1}, "mean_difference": -0.0115, "mean_absolute_difference_as_percent_of_the_mean_size": 14.5, "mean_absolute_difference_in_changes_between_members_as_percent_of_their_mean_size": null}}}, {"quantity": "the highest climb to pass the defect, in the harder direction, less the clean wall's barrier, in eV", "methods_and_checks": ["Plane-wave PAW DFT at 0 K in the DFT code. The structures are r²SCAN+rVV10's, and the other methods are single points on those, scaled to their own lattices. These barriers are for a periodic cell, and none has been checked against a measurement. In AlN eight defects' effects on one changed by 100% of their mean size, on average, in a cell of twice the area."], "members": [{"member": "HfO₂", "note": "The LDA's value may leave out a well halfway through the step.", "r²SCAN+rVV10": 0.197, "r²SCAN": 0.185, "PBEsol": 0.209, "LDA": 0.227, "HSE06": 0.199}, {"member": "Hf₀.₅Zr₀.₅O₂ (ordered, in planes that alternate along c)", "note": "The LDA's value may leave out a well halfway through the step.", "r²SCAN+rVV10": 0.218, "r²SCAN": 0.21, "PBEsol": 0.235, "LDA": 0.25, "HSE06": 0.229}], "agreement": {"margin": 0.02, "all methods": {"on_each_member's_sign": {"agree": 2, "disagree": 0}, "on_each_pair's_order": {"agree": 1, "disagree": 0}}, "r²SCAN against r²SCAN+rVV10": {"on_each_member's_sign": {"agree": 2, "disagree": 0}, "on_each_pair's_order": {"agree": 1, "disagree": 0}, "mean_difference": -0.01, "mean_absolute_difference_as_percent_of_the_mean_size": 4.8, "mean_absolute_difference_in_changes_between_members_as_percent_of_their_mean_size": 19.0}, "PBEsol against r²SCAN+rVV10": {"on_each_member's_sign": {"agree": 2, "disagree": 0}, "on_each_pair's_order": {"agree": 1, "disagree": 0}, "mean_difference": 0.0145, "mean_absolute_difference_as_percent_of_the_mean_size": 7.0, "mean_absolute_difference_in_changes_between_members_as_percent_of_their_mean_size": 23.8}, "LDA against r²SCAN+rVV10": {"on_each_member's_sign": {"agree": 2, "disagree": 0}, "on_each_pair's_order": {"agree": 1, "disagree": 0}, "mean_difference": 0.031, "mean_absolute_difference_as_percent_of_the_mean_size": 14.9, "mean_absolute_difference_in_changes_between_members_as_percent_of_their_mean_size": 9.5}, "HSE06 against r²SCAN+rVV10": {"on_each_member's_sign": {"agree": 2, "disagree": 0}, "on_each_pair's_order": {"agree": 1, "disagree": 0}, "mean_difference": 0.0065, "mean_absolute_difference_as_percent_of_the_mean_size": 3.1, "mean_absolute_difference_in_changes_between_members_as_percent_of_their_mean_size": 42.9}}}]}